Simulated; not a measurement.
{"material": "Pnnm PtO₂(110) on P-4m2 HgCdTe₂(001) [zincblende (100)]", "family": "junctions of semiconductors and insulators", "design": {"substrate": "HgCdTe2", "film": "PtO2", "fit": 1}, "method": "One abrupt interface between two stoichiometric slabs in vacuum, at 0 K, with the film strained to the substrate. Indices are on the axes of each space group's standard setting. Each crystal was relaxed beforehand in r²SCAN+rVV10 in VASP. The learned potential PET-MAD ranked its faces and endings, and with D3 chose the arrangement, and but for magnetic metals and some other magnets set the film's thinning and inner displacements and each slab's far face, which DFT holds as they are. r²SCAN+rVV10 in our DFT code (PAW, 480 eV, dipole correction) relaxed up to 6 Å on each side of the interface, and the same atoms of each slab alone, for up to three pairs of endings. The values are those of the pair with the highest work of separation less the cost of its two cuts, which is the potential's less what the bare slabs gain in DFT. A further search with PET-MAD and D3 then tried HgCdTe₂(001) with endings that keep alternate atoms of a plane, as on a chessboard. Its best pair of endings was relaxed in the same way, with its next if that was within 0.5 J/m², unless the potential put them over 1.5 J/m² behind the first search's best. They're ranked against single points of the first search's leading pair on that build, whose relaxed bare film they use where they share it. In that ranking the cuts' costs are from the bare slabs' DFT energies. Any lead of under 0.4 J/m² then counts as a tie, as does one against a further pair that rests on the cost of a slab whose two faces are unlike. Band edges are those of the unstrained bulk crystals in HSE06, plus any spin–orbit shift, lined up by the atoms' potentials in each slab's middle, and followed to the interface along any field there. The spin–orbit shifts of HgCdTe₂ and PtO₂ are HSE06's own, on that build. They're how far the whole zone's edges move, against the mean potential, when the coupling is turned on.", "check_against_measurements": {"summary": "The valence offsets were compared with published measurements on 103 pairs, whatever face was measured, and the conduction offsets on 40, many of them derived from measured gaps. They were 0.91 and 0.93 eV off (root mean square). Half of the valence offsets were within 0.38 eV, but 19 missed by over 1 eV, and the worst by 3.9 eV. Sorted afterwards, those with a face that is said to be made neutral by a partly filled plane, or with a warning of a field, did no better than predicting no change, and those with a gap of over 6 eV were about 1.2 eV off. The work and the dipole are unchecked. About a fifth of the library was added after this comparison: most of its magnets, ordered alloys and semimetals, every crystal of over 24 atoms, and those with Pr, Nd or a noble gas.", "properties": {"valence offset": {"bar": "missed, with a mean error in a change of 0.92 eV, against a bar of 0.35 and 1.76 for predicting no change", "least_change_taken_as_resolved": "0.95 eV"}, "conduction offset": {"bar": "missed, with a mean error in a change of 0.70 eV, against a bar of 0.35 and 1.42 for predicting no change", "least_change_taken_as_resolved": "0.95 eV"}}}, "warnings": ["Under this face, HgCdTe₂'s ordered cell has planes with unlike shares of Hg and Cd, where a random alloy's are alike. So its bare levels and the values belong to this ordering and ending, and needn't be the alloy's.", "HgCdTe₂ is a small ordered cell, which stands for a crystal whose mixed atoms are usually disordered. Its gap and band edges may differ from a random one's by a few tenths of an eV.", "Nothing tests how far the two crystals would react in time, or whether this interface could be grown. Other faces, endings or oxygen contents can give very different values."], "caution": "Some of these results are doubtful; see the notes after them.", "substrate": {"formula": "HgCdTe2", "space_group": "P-4m2", "lattice_lengths_A": [4.609, 4.609, 6.555], "face": "(001)", "cells_in_the_ending": 2, "outer_planes_before_relaxing": "Hg, Te₂ at 1.6 Å", "on_the_relaxed_bare_face": "each element's outermost atom lies at a depth of 0.0 Å for Hg, 0.1 Å for Te and 1.8 Å for Cd", "hse06_gap_eV": 0.38, "r2scan_rvv10_gap_without_spin_orbit_coupling_eV": 0.29, "spin_orbit_coupling_included": true, "bare_ionisation_energy_eV": 5.03, "bare_electron_affinity_eV": 4.64}, "film": {"formula": "PtO2", "space_group": "Pnnm", "lattice_lengths_A": [4.501, 4.525, 3.154], "face": "(110)", "cells_in_the_ending": 1, "outer_planes_before_relaxing": "O, O at 0.9 Å, Pt₂ at 1.2 Å, O at 1.5 Å", "on_the_relaxed_bare_face": "each element's outermost atom lies at a depth of 0.0 Å for O and 1.2 Å for Pt", "note": "The lattice lengths are the unstrained crystal's, and the bare levels the strained film's.", "hse06_gap_eV": 2.06, "r2scan_rvv10_gap_without_spin_orbit_coupling_eV": 0.87, "spin_orbit_coupling_included": true, "bare_ionisation_energy_eV": 8.12, "bare_electron_affinity_eV": 6.06}, "fit": "2 cells of PtO₂(110) on 2 of HgCdTe₂(001), with [1-10] along [110], in 42.5 Å² and 116 atoms; the film is strained by +3.3% and +2.1% in the plane and −1.3% along its normal", "values": {"valence_offset_eV": -0.62, "conduction_offset_eV": 1.05, "work_of_separation_J_per_m2": 1.47, "shortest_distance_across_A": 2.04, "interface_dipole_eV": 2.47, "alignment": "straddling (type I), with the lower conduction edge in HgCdTe₂ and the higher valence edge in HgCdTe₂"}, "standard_errors": {"work_of_separation_J_per_m2": 0.17, "valence_offset_eV": 0.28, "conduction_offset_eV": 0.28, "interface_dipole_eV": 0.56, "shortest_distance_across_A": 0.01}, "definitions": {"valence_offset_eV": "The film's valence edge less the substrate's.", "conduction_offset_eV": "The film's conduction edge less the substrate's.", "work_of_separation_J_per_m2": "The energy to part the interface into two relaxed slabs, with the film still strained.", "shortest_distance_across_A": "The shortest distance between an atom of the substrate and one of the film.", "interface_dipole_eV": "How far joining raises the film's levels against the substrate's, from where a common vacuum level puts them.", "standard_errors": "Rough allowances for tied endings, a field in a slab, charge in r²SCAN's bands or a semimetal's gap on the k-mesh. They aren't statistical, and leave out the method's own error."}, "search": ["the learned potential PET-MAD, with D3's dispersion, relaxed 32 placings in its first search and 30 more in its further one, and has a work of separation of 1.23 J/m² for the reported placing", "HgCdTe₂(001) is made neutral by a partly filled outer plane, and ends, before relaxing and in 2 cells of its face, in Hg, Te₂ at 1.6 Å", "PtO₂ ends, before relaxing and in one cell of its face, in O, O at 0.9 Å, Pt₂ at 1.2 Å, O at 1.5 Å", "HgCdTe₂'s indices are on its ordered cell's axes, and its (001) is the (100) face of its parent zincblende"], "other_endings": null, "bonding": "shortest distance across 2.04 Å (O–Te, the film's atom first); contacts within 1.17 times their covalent radii and 0.7 Å of both atoms' shortest: O–Te 2.4 per nm² at 2.04 Å, O–Cd 2.4 per nm² at 2.18 Å, Pt–Hg 2.4 per nm² at 2.61 Å, Pt–Te 2.4 per nm² at 2.64 Å", "structure": {"cell_A": [[4.609, 4.609, 0.0], [-4.609, 4.609, 0.0], [0.0, 0.0, 60.48]], "symbols": "Hg Te Te Cd Cd Te Te Hg Hg Te Te Cd Cd Te Te Hg Hg Te Te Cd Cd Te Te Hg Hg Te Te Cd Cd Te Te Hg O O Pt Pt O O O O Pt Pt O O O O Pt Pt O O O O Pt Pt O O O O Pt Pt O O O O Pt Pt O O O O Pt Pt O O O O Pt Pt O O O O Pt Pt O O O O Pt Pt O O O O Pt Pt O O O O Pt Pt O O O O Pt Pt O O O O Pt Pt O O", "substrate_atoms": 32, "positions_from_the_learned_potential_A": [[0.0, 0.0, 7.41], [0.0, 6.58, 7.52], [-0.0, 2.63, 7.53], [-2.3, 6.91, 9.22], [2.3, 6.9, 9.22], [2.32, 4.6, 10.86], [-2.32, 4.6, 10.85], [0.0, 0.0, 12.5], [0.0, 4.61, 12.5], [-0.0, 6.91, 14.15], [0.0, 2.3, 14.15], [-2.3, 6.91, 15.78], [2.3, 6.91, 15.78], [2.3, 4.61, 17.41], [-2.3, 4.61, 17.41], [0.0, 0.0, 19.06], [0.0, 4.61, 19.06], [-0.0, 6.91, 20.7], [0.0, 2.3, 20.7], [-2.3, 6.91, 22.34], [2.3, 6.91, 22.34], [2.3, 4.61, 23.97], [-2.3, 4.61, 23.97], [0.0, 0.0, 25.61], [0.0, 4.61, 25.61], [0.26, 6.92, 27.31], [-0.18, 2.29, 27.22], [-2.31, 6.69, 28.41], [-0.98, 1.85, 29.94], [1.92, 4.32, 30.32], [-2.82, 4.18, 29.85], [-0.14, 6.41, 30.36], [0.01, 2.39, 53.07], [2.64, 2.71, 52.13], [2.35, 4.73, 51.89], [1.21, 1.28, 51.9], [4.38, 4.45, 51.99], [0.14, 2.51, 50.68], [2.08, 4.46, 49.93], [0.24, 0.31, 48.98], [-0.04, 2.33, 48.74], [3.42, 3.49, 48.74], [1.98, 2.05, 48.51], [2.47, 4.84, 47.56], [-0.25, 2.11, 46.77], [2.55, 2.62, 45.85], [2.27, 4.63, 45.59], [1.11, 1.18, 45.59], [4.29, 4.35, 45.33], [0.17, 2.55, 44.41], [2.06, 4.43, 43.62], [0.25, 0.32, 42.7], [-0.03, 2.34, 42.44], [3.43, 3.49, 42.44], [2.0, 2.05, 42.19], [2.49, 4.86, 41.26], [-0.23, 2.14, 40.47], [2.57, 2.64, 39.55], [2.29, 4.66, 39.29], [1.14, 1.2, 39.29], [4.31, 4.37, 39.04], [0.2, 2.57, 38.11], [2.09, 4.45, 37.32], [0.26, 0.33, 36.37], [-0.02, 2.35, 36.15], [3.44, 3.5, 36.15], [2.01, 2.07, 35.92], [2.46, 4.82, 34.95], [-0.25, 2.11, 34.19], [2.51, 2.55, 33.17], [2.23, 4.56, 32.92], [1.06, 1.14, 32.99], [4.26, 4.3, 32.63], [0.03, 2.4, 31.77], [-2.29, 4.69, 53.07], [0.33, 5.02, 52.13], [0.05, 7.04, 51.89], [-1.1, 3.58, 51.9], [2.07, 6.75, 51.99], [-2.17, 4.82, 50.68], [-0.22, 6.76, 49.93], [-2.06, 2.61, 48.98], [-2.34, 4.64, 48.74], [1.12, 5.79, 48.74], [-0.32, 4.35, 48.51], [0.16, 7.14, 47.56], [-2.56, 4.42, 46.77], [0.24, 4.92, 45.85], [-0.04, 6.94, 45.59], [-1.19, 3.48, 45.59], [1.99, 6.65, 45.33], [-2.13, 4.85, 44.41], [-0.24, 6.73, 43.62], [-2.05, 2.63, 42.7], [-2.33, 4.65, 42.44], [1.13, 5.8, 42.44], [-0.31, 4.36, 42.19], [0.19, 7.17, 41.26], [-2.53, 4.44, 40.47], [0.26, 4.95, 39.55], [-0.02, 6.96, 39.29], [-1.17, 3.5, 39.29], [2.01, 6.67, 39.04], [-2.11, 4.87, 38.11], [-0.22, 6.76, 37.32], [-2.04, 2.63, 36.36], [-2.32, 4.65, 36.14], [1.13, 5.8, 36.14], [-0.3, 4.37, 35.92], [0.15, 7.13, 34.98], [-2.53, 4.44, 34.18], [0.22, 4.86, 33.19], [-0.07, 6.88, 32.93], [-1.21, 3.43, 33.0], [1.96, 6.61, 32.63], [-2.24, 4.75, 31.76]], "relaxed_positions_A": [[0.0, 0.0, 7.41], [0.0, 6.58, 7.52], [-0.0, 2.63, 7.53], [-2.3, 6.91, 9.22], [2.3, 6.9, 9.22], [2.32, 4.6, 10.86], [-2.32, 4.6, 10.85], [0.0, 0.0, 12.5], [0.0, 4.61, 12.5], [0.0, 6.91, 14.15], [0.0, 2.3, 14.15], [-2.3, 6.91, 15.78], [2.3, 6.91, 15.78], [2.3, 4.61, 17.41], [-2.3, 4.61, 17.41], [0.0, 0.0, 19.06], [0.0, 4.61, 19.06], [0.0, 6.91, 20.7], [0.0, 2.3, 20.7], [-2.3, 6.91, 22.34], [2.3, 6.91, 22.34], [2.3, 4.61, 23.97], [-2.3, 4.61, 23.97], [0.0, 0.0, 25.61], [0.0, 4.61, 25.61], [0.34, 6.93, 27.27], [-0.12, 2.29, 27.23], [-2.22, 6.7, 28.37], [-0.96, 1.77, 29.95], [1.88, 4.3, 30.3], [-2.78, 4.22, 29.9], [-0.13, 6.43, 30.37], [-0.04, 2.34, 53.06], [2.59, 2.66, 52.11], [2.3, 4.68, 51.88], [1.16, 1.23, 51.89], [4.32, 4.4, 51.98], [0.08, 2.46, 50.67], [2.03, 4.41, 49.92], [0.19, 0.26, 48.97], [-0.09, 2.28, 48.72], [3.37, 3.44, 48.73], [1.93, 2.0, 48.5], [2.42, 4.79, 47.55], [-0.3, 2.06, 46.76], [2.49, 2.57, 45.84], [2.21, 4.58, 45.58], [1.06, 1.13, 45.58], [4.24, 4.3, 45.32], [0.12, 2.5, 44.4], [2.01, 4.38, 43.61], [0.2, 0.27, 42.69], [-0.08, 2.29, 42.43], [3.38, 3.44, 42.43], [1.95, 2.0, 42.17], [2.44, 4.81, 41.25], [-0.28, 2.09, 40.46], [2.52, 2.59, 39.54], [2.24, 4.61, 39.28], [1.09, 1.15, 39.28], [4.26, 4.32, 39.02], [0.15, 2.52, 38.1], [2.04, 4.4, 37.31], [0.24, 0.3, 36.39], [-0.05, 2.32, 36.14], [3.41, 3.47, 36.14], [1.97, 2.04, 35.88], [2.46, 4.82, 34.96], [-0.27, 2.09, 34.16], [2.52, 2.57, 33.24], [2.23, 4.57, 32.91], [1.07, 1.15, 32.99], [4.27, 4.31, 32.62], [0.06, 2.42, 31.76], [-2.34, 4.64, 53.06], [0.28, 4.97, 52.11], [-0.0, 6.99, 51.88], [-1.15, 3.53, 51.89], [2.02, 6.7, 51.98], [-2.22, 4.77, 50.67], [-0.27, 6.71, 49.92], [-2.11, 2.56, 48.97], [-2.4, 4.59, 48.72], [1.06, 5.74, 48.73], [-0.37, 4.3, 48.5], [0.11, 7.09, 47.55], [-2.61, 4.37, 46.76], [0.19, 4.87, 45.84], [-0.09, 6.89, 45.58], [-1.24, 3.43, 45.58], [1.93, 6.6, 45.32], [-2.18, 4.8, 44.4], [-0.29, 6.68, 43.61], [-2.1, 2.58, 42.69], [-2.38, 4.6, 42.43], [1.07, 5.75, 42.43], [-0.36, 4.31, 42.17], [0.14, 7.12, 41.25], [-2.58, 4.39, 40.46], [0.21, 4.9, 39.54], [-0.07, 6.91, 39.28], [-1.22, 3.45, 39.28], [1.96, 6.62, 39.02], [-2.16, 4.82, 38.1], [-0.27, 6.71, 37.31], [-2.07, 2.6, 36.39], [-2.36, 4.62, 36.13], [1.11, 5.78, 36.14], [-0.33, 4.34, 35.88], [0.17, 7.15, 34.99], [-2.56, 4.41, 34.16], [0.22, 4.87, 33.24], [-0.08, 6.89, 32.94], [-1.2, 3.44, 32.99], [1.96, 6.62, 32.63], [-2.19, 4.8, 31.76]], "largest_force_eV_per_A": 0.022}, "notes_on_the_results": {"warnings": ["HgCdTe₂'s bare levels, and so the dipole, are those of its partly filled plane, and may be far from a real surface's. So may the line-up, where the crystals hardly bond.", "Alone, the slab of PtO₂ has states deep in its gap, as a face that isn't fully reconstructed does. Its bare levels, the dipole and the work may therefore be far from a real surface's, and so may the line-up where the crystals hardly bond.", "The joined cell has rearranged, moving an atom of Hg in HgCdTe₂ by 2.6 Å, and another search could end elsewhere.", "Alone, the slab of HgCdTe₂ has rearranged, moving an atom of Hg by 1.5 Å. Its bare levels are that slab's, and the work is measured against it.", "Another arrangement ties with the reported one, so its values could have come first.", "A pair of endings that didn't go on to DFT is about as low in the potential, and the standard errors don't allow for it.", "The comparison with measurements had no search of the whole zone, and took every spin–orbit shift from r²SCAN, so it doesn't test how the edges of HgCdTe₂ and PtO₂ are found here."], "why_null": "Values of other_endings that aren't known to be sound are left out."}, "run_times": ["structure search with the learned potential PET-MAD and D3 (116 atoms): 273 s on 16 vCPUs (AMD EPYC).", "r²SCAN+rVV10 potentials and edges of a bulk crystal in our DFT code, 2 runs (4 to 6 atoms): 4 to 5 s each on 16 vCPUs (AMD EPYC).", "HSE06 band edges of a bulk crystal in our DFT code, 2 runs (4 to 6 atoms): 6 to 8 s each on 16 vCPUs (AMD EPYC).", "r²SCAN+rVV10 relaxation of a slab in our DFT code, 3 runs (32 to 116 atoms): 70 to 1,056 s each on 16 vCPUs (Intel Xeon).", "r²SCAN+rVV10 single point of a slab in our DFT code, 3 runs (32 to 116 atoms): 98 to 352 s each on 16 vCPUs (AMD EPYC, Intel Xeon).", "structure search with the learned potential PET-MAD and D3 (116 atoms): 439 s on 16 vCPUs (AMD EPYC).", "r²SCAN+rVV10 single point of a slab in our DFT code, 3 runs (116 atoms): 162 to 298 s each on 16 vCPUs (AMD EPYC, Intel Xeon).", "r²SCAN+rVV10 single point of a slab in our DFT code, 4 runs (32 to 84 atoms): 68 to 101 s each on 8 vCPUs (AMD EPYC).", "potentials and band edges of a bulk crystal in our DFT code, in r²SCAN+rVV10, 2 runs (4 to 6 atoms): 3 to 6 s each on 16 vCPUs (AMD EPYC, Intel Xeon).", "r²SCAN+rVV10 relaxation of a slab in our DFT code, 2 runs (116 atoms): 276 to 711 s each on 32 vCPUs (AMD EPYC, Intel Xeon).", "r²SCAN+rVV10 relaxation of a slab in our DFT code, 2 runs (32 atoms): 53 to 89 s each on 16 vCPUs (AMD EPYC).", "energies of bare slabs, with their faces cut and relaxed, in the learned potential PET-MAD with D3, 2 runs (32 atoms): 21 to 24 s each on 4 vCPUs (AMD EPYC).", "HSE06 band edges of HgCdTe₂, at listed points and over the zone, in our DFT code (4 atoms): 13 s on 16 vCPUs (AMD EPYC).", "HSE06 band edges of HgCdTe₂ over the zone, without and with spin–orbit coupling, each started from r²SCAN, in our DFT code (4 atoms): 36 s on 16 vCPUs (Intel Xeon).", "HSE06 band edges of PtO₂, at listed points and over the zone, in our DFT code (6 atoms): 10 s on 16 vCPUs (Intel Xeon).", "HSE06 band edges of PtO₂ over the zone, without and with spin–orbit coupling, each started from r²SCAN, in our DFT code (6 atoms): 64 s on 16 vCPUs (Intel Xeon)."]}